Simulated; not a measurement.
{"series": "Ordered monolayers: R = butyl; Ge(111), with one H on each top Ge atom; 4.81 molecules per nm²", "what_changes": "the head", "about": "These values are gathered from the members' own records, and the series may have further members that aren't given here. A pair of members is compared in the methods that have both. The methods disagree on it if two put it in opposite orders, each by more than any stated margin, and it's otherwise too close to tell if one is within that margin. Signs are counted likewise. A percentage is null where the mean size is within the margin. Agreement between methods doesn't show that they're right.", "quantities": [{"quantity": "the energy of the equation, per molecule, in eV", "methods_and_checks": ["Plane-wave PAW DFT in VASP 6.6.1, at 0 K with no vibrations. rev-vdW-DF2 relaxed the structures, and r²SCAN+rVV10, optB88-vdW and BEEF-vdW are single points on those. These calculations missed our marks against measured monolayers, as their changes of work function are off by 69 to 87%, mostly too negative, and their energies are unchecked. A second, harder search of 55 random layers found a packing over 0.1 eV lower for 3 of them, by up to 0.3 eV (16%). It moved their changes of work function, which depend strongly on the packing, by about 0.14 eV (12%) on average, and by up to 1.6 eV."], "members": [{"member": "Ge–H* + R–CH=CH₂ → Ge–CH₂CH₂R*", "rev-vdW-DF2": -1.59, "r²SCAN+rVV10": -1.72, "optB88-vdW": -1.77, "BEEF-vdW": -1.28}, {"member": "Ge–H* + R–C≡CH → Ge–CH=CHR*", "rev-vdW-DF2": -2.21, "r²SCAN+rVV10": -2.33, "optB88-vdW": -2.37, "BEEF-vdW": -1.98}], "agreement": {"margin": 0.1, "all methods": {"on_each_member's_sign": {"agree": 2, "disagree": 0}, "on_each_pair's_order": {"agree": 1, "disagree": 0}}, "r²SCAN+rVV10 against rev-vdW-DF2": {"on_each_member's_sign": {"agree": 2, "disagree": 0}, "on_each_pair's_order": {"agree": 1, "disagree": 0}, "mean_difference": -0.125, "mean_absolute_difference_as_percent_of_the_mean_size": 6.6, "mean_absolute_difference_in_changes_between_members_as_percent_of_their_mean_size": 1.6}, "optB88-vdW against rev-vdW-DF2": {"on_each_member's_sign": {"agree": 2, "disagree": 0}, "on_each_pair's_order": {"agree": 1, "disagree": 0}, "mean_difference": -0.17, "mean_absolute_difference_as_percent_of_the_mean_size": 8.9, "mean_absolute_difference_in_changes_between_members_as_percent_of_their_mean_size": 3.2}, "BEEF-vdW against rev-vdW-DF2": {"on_each_member's_sign": {"agree": 2, "disagree": 0}, "on_each_pair's_order": {"agree": 1, "disagree": 0}, "mean_difference": 0.27, "mean_absolute_difference_as_percent_of_the_mean_size": 14.2, "mean_absolute_difference_in_changes_between_members_as_percent_of_their_mean_size": 12.9}}}, {"quantity": "the change of work function, in eV", "methods_and_checks": ["Plane-wave PAW DFT in VASP 6.6.1, at 0 K with no vibrations. rev-vdW-DF2 relaxed the structures, and r²SCAN+rVV10, optB88-vdW and BEEF-vdW are single points on those. These calculations missed our marks against measured monolayers, as their changes of work function are off by 69 to 87%, mostly too negative, and their energies are unchecked. A second, harder search of 55 random layers found a packing over 0.1 eV lower for 3 of them, by up to 0.3 eV (16%). It moved their changes of work function, which depend strongly on the packing, by about 0.14 eV (12%) on average, and by up to 1.6 eV."], "members": [{"member": "Ge–H* + R–CH=CH₂ → Ge–CH₂CH₂R*", "rev-vdW-DF2": -0.87, "r²SCAN+rVV10": -0.87, "optB88-vdW": -0.88, "BEEF-vdW": -0.88}, {"member": "Ge–H* + R–C≡CH → Ge–CH=CHR*", "rev-vdW-DF2": -1.07, "r²SCAN+rVV10": -1.09, "optB88-vdW": -1.08, "BEEF-vdW": -1.07}], "agreement": {"margin": 0.3, "all methods": {"on_each_member's_sign": {"agree": 2, "disagree": 0}, "on_each_pair's_order": {"agree": 0, "disagree": 0, "too_close_to_tell": 1}}, "r²SCAN+rVV10 against rev-vdW-DF2": {"on_each_member's_sign": {"agree": 2, "disagree": 0}, "on_each_pair's_order": {"agree": 0, "disagree": 0, "too_close_to_tell": 1}, "mean_difference": -0.01, "mean_absolute_difference_as_percent_of_the_mean_size": 1.0, "mean_absolute_difference_in_changes_between_members_as_percent_of_their_mean_size": null}, "optB88-vdW against rev-vdW-DF2": {"on_each_member's_sign": {"agree": 2, "disagree": 0}, "on_each_pair's_order": {"agree": 0, "disagree": 0, "too_close_to_tell": 1}, "mean_difference": -0.01, "mean_absolute_difference_as_percent_of_the_mean_size": 1.0, "mean_absolute_difference_in_changes_between_members_as_percent_of_their_mean_size": null}, "BEEF-vdW against rev-vdW-DF2": {"on_each_member's_sign": {"agree": 2, "disagree": 0}, "on_each_pair's_order": {"agree": 0, "disagree": 0, "too_close_to_tell": 1}, "mean_difference": -0.005, "mean_absolute_difference_as_percent_of_the_mean_size": 0.5, "mean_absolute_difference_in_changes_between_members_as_percent_of_their_mean_size": null}}}]}